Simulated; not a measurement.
{"property": "nucleation of a metal on a surface: a small cluster, flat against heaped", "metal": "Bi", "atoms": 3, "substrate": "graphene", "series": ["Bi clusters on graphene, by the number of atoms", "Clusters of 3 atoms on graphene, by the metal", "Clusters of 3 Bi atoms, by the substrate"], "slab": "It's one free-standing layer. Its cell has 50 atoms.", "method": "Plane-wave PAW DFT, with a dipole correction, a 4×4 k-mesh and 0.05 eV of Gaussian smearing, from which the energies are extrapolated to none. r²SCAN+rVV10 (cutoff 450 eV) chose the structures. PBEsol (420 eV) and rev-vdW-DF2 (420 eV) relaxed those again wherever they give a value, with no wider search. Each of these has its own lattice constant. In the DFT code each final energy had a search for lower electronic states with collinear spins, which doesn't try every magnetic order. There is no spin–orbit, zero-point or thermal term, and no vibrations were calculated. The free atom is in each method's lowest state, which needn't be the real atom's.", "search": "The learned potentials PET-MAD-S v1.6.0 and PET-OMat-S v1.0.0 (with D3) and a third one relaxed 370 random, grown and altered starts, and any that split or came within 4.3 Å of its periodic image was dropped. r²SCAN+rVV10 at 450 eV on a 2×2 k-mesh shifted off Γ began to relax 11 of their low structures, and went on with 7, of which 3 had the full settings. A potential also chose some of the relaxations' steps, but every structure here ends on DFT's own forces (at most 0.06 eV/Å, or 0.08 in the other relaxed methods).", "definitions": "A cluster is heaped if an atom sits on top of others, or stands over 1.2 Å above one and clearly further from the slab, so an upright one counts. Any other is called flat, and can be tilted, puckered or even three-dimensional. Either may be a saddle. One under which a bond of the slab has parted counts apart, as reacted. Reactions, alloying and defects weren't searched for. But for their difference, the energies are of the lower of flat and heaped, and a positive binding is a gain.", "known_errors": "This method missed our own marks against measurements. In r²SCAN+rVV10, dimers' binding on metals had a median error of 47% (0.09 eV; always guessing the measured median gives 34%), too strong in 6 of 14, with the right sign in 10 of 11 changes over 0.1 eV. Lone atoms' binding, nearly all on metals, had a median error of 26% (0.53 eV; always guessing the measured median gives 15%), too strong in 21 of 26, with the right sign in 48 of 62 changes over 0.1 eV. Whether the flat cluster of six is the lower gave the observed wetting in 50 of 59 pairs, and wrongly said 'wets' in 9 and 'does not wet' in 0, while guessing that metals alone are wetted gets 50. No nitride, silica or passivated face was among these. A search of twice the effort from another seed, on 25 random pairs of this sort, ended over 0.1 eV lower for 8 of 129 structures and as much higher for 1 (by at most 1.2 eV, or 11% of that one's binding against free atoms). It found 6 forms that the first hadn't, and missed 3. With a denser mesh (and a metal one layer thicker) or a wider sheet, the binding per atom of 12 clusters of four against free atoms moved by at most 0.09 eV (2%). Heaped less flat moved by at most 0.11 eV (10% of its mean size), but for one case whose new search missed the lowest heap, by 2.0 eV.", "energies_eV": {"heaped less flat, for the whole cluster (positive if flat is lower)": {"r²SCAN+rVV10": 0.13, "PBEsol": 0.05, "rev-vdW-DF2": 0.14}, "binding per atom, against lone adatoms": {"r²SCAN+rVV10": 1.45, "PBEsol": 1.85, "rev-vdW-DF2": 1.71}, "binding of the last atom, against a lone adatom": {"r²SCAN+rVV10": 2.13, "PBEsol": 2.47, "rev-vdW-DF2": 2.22}, "binding per atom, against free atoms": {"r²SCAN+rVV10": 1.63, "PBEsol": 1.89, "rev-vdW-DF2": 1.9}}, "agreement_on_the_sign": {"heaped less flat, for the whole cluster (positive if flat is lower)": "too close to tell, as a value is within 0.05 eV of zero", "binding per atom, against lone adatoms": "all 3 methods agree"}, "structures_in_r²SCAN+rVV10": {"surface_cell_ang": [[12.27, 0.0], [6.14, 10.63]], "flat": {"shape": "planar", "raised_atoms": 0, "distances_between_neighbours_ang": [2.86, 2.86, 3.02], "each_atom's_nearest_in_the_slab_ang": ["C 3.77", "C 3.61", "C 3.73"], "heights_over_the_clean_slab's_highest_atom_but_H_ang": [3.71, 3.56, 3.69], "largest_move_of_a_slab_atom_but_H_ang": 0.05, "bader_charge_e": 0.06, "atoms'_Hirshfeld_moments_muB": [-0.7, 0.4, -0.7], "moment_of_the_cell_muB": -1.0, "work_function_eV": 4.19, "binding_within_the_cluster_lifted_off_and_frozen_eV": 4.39, "binding_of_that_frozen_cluster_to_the_slab_eV": 0.51, "distance_to_its_periodic_image_ang": 9.3, "atoms_from_its_middle_ang": ["Bi 1.59 -0.64 0.05", "Bi -0.17 1.61 -0.09", "Bi -1.42 -0.97 0.04"], "nearest_slab_atoms_ang": ["C -0.01 1.24 -3.68", "C -1.24 -0.89 -3.69", "C -1.24 1.95 -3.67", "C 1.22 -0.89 -3.69", "C 1.22 1.95 -3.67", "C 2.45 -0.18 -3.67", "C -2.46 -0.18 -3.68", "C -1.24 -2.31 -3.67", "C -0.01 -0.18 -3.70", "C 1.22 -2.31 -3.67", "C -1.24 3.36 -3.65"]}, "heaped": {"shape": "planar", "raised_atoms": 1, "distances_between_neighbours_ang": [2.87, 2.87, 3.02], "each_atom's_nearest_in_the_slab_ang": ["C 3.79", "C 3.74", "C 6.17"], "heights_over_the_clean_slab's_highest_atom_but_H_ang": [3.63, 3.63, 6.06], "largest_move_of_a_slab_atom_but_H_ang": 0.04, "bader_charge_e": 0.05, "atoms'_Hirshfeld_moments_muB": [-0.7, -0.7, 0.4], "moment_of_the_cell_muB": -1.0, "work_function_eV": 4.07, "binding_within_the_cluster_lifted_off_and_frozen_eV": 4.39, "binding_of_that_frozen_cluster_to_the_slab_eV": 0.38, "distance_to_its_periodic_image_ang": 9.3, "atoms_from_its_middle_ang": ["Bi 1.49 -0.25 -0.81", "Bi -1.50 0.17 -0.81", "Bi 0.01 0.08 1.62"], "nearest_slab_atoms_ang": ["C -1.85 0.83 -4.47", "C -1.85 -0.59 -4.47", "C 0.60 -0.59 -4.48", "C 1.83 -1.30 -4.47", "C 0.60 0.83 -4.48", "C 3.06 -0.59 -4.46", "C -0.63 1.54 -4.47", "C -0.63 -1.30 -4.48", "C 1.83 1.54 -4.46", "C 3.06 0.83 -4.45", "C -3.08 1.54 -4.45", "C -3.08 -1.30 -4.45"]}}, "lone_adatom": {"binding_against_the_free_atom_eV": {"r²SCAN+rVV10": 0.18, "PBEsol": 0.04, "rev-vdW-DF2": 0.19}, "in_r²SCAN+rVV10": {"each_atom's_nearest_in_the_slab_ang": ["C 3.87"], "heights_over_the_clean_slab's_highest_atom_but_H_ang": [3.64], "largest_move_of_a_slab_atom_but_H_ang": 0.02, "bader_charge_e": 0.03, "atoms'_Hirshfeld_moments_muB": [2.9], "moment_of_the_cell_muB": 3.0, "work_function_eV": 4.34}}, "free_atom's_unpaired_electrons": {"r²SCAN+rVV10": 3.0, "PBEsol": 3.0, "rev-vdW-DF2": 3.0}, "clean_slab_in_r²SCAN+rVV10": {"work_function_eV": 4.27}, "other_runs": "Those of the lone adatom, the clean slab and the other references are in this pair's record of two atoms, and each smaller cluster's in its own.", "run_times": ["relaxations with a learned potential, and not DFT, 4 runs (53 atoms): 1 to 17 s each on one shared H100.", "search for a cluster's structures on the learned potential PET-MAD-S v1.6.0 (53 atoms): 254 s on 8 vCPUs (AMD EPYC).", "search for a cluster's structures on the learned potential PET-OMat-S v1.0.0 (53 atoms): 190 s on 8 vCPUs (AMD EPYC).", "r²SCAN+rVV10 points of a first look at a cluster, in the DFT code, 5 runs (53 atoms): 77 to 125 s each on 8 vCPUs (AMD EPYC, AMD EPYC 9755, Intel Xeon).", "r²SCAN+rVV10 points of a first look at a cluster (first steps chosen on PET-MAD-S v1.6.0, corrected to them), in the DFT code, 2 runs (53 atoms): 74 s each on 8 vCPUs (AMD EPYC).", "r²SCAN+rVV10 points of a first look at a cluster (first steps chosen on PET-OMat-S v1.0.0, corrected to them), in the DFT code, 4 runs (53 atoms): 64 to 97 s each on 8 vCPUs (AMD EPYC, Intel Xeon).", "r²SCAN+rVV10 points that relax a cluster (first steps chosen on PET-OMat-S v1.0.0, corrected to them), in the DFT code, 3 runs (53 atoms): 54 to 109 s each on 8 vCPUs (AMD EPYC, AMD EPYC 9755, Intel Xeon).", "r²SCAN+rVV10 points that relax a cluster (first steps chosen on PET-MAD-S v1.6.0, corrected to them), in the DFT code (53 atoms): 59 s on 8 vCPUs (Intel Xeon).", "r²SCAN+rVV10 points that relax a cluster, in the DFT code, 2 runs (53 atoms): 146 to 206 s each on 8 vCPUs (Intel Xeon).", "r²SCAN+rVV10 points that relax a cluster, with the search for lower states (first steps chosen on PET-OMat-S v1.0.0, corrected to them), in the DFT code, 3 runs (53 atoms): 262 to 566 s each on 16 vCPUs (AMD EPYC, AMD EPYC 9755, Intel Xeon).", "PBEsol points that relax a cluster, with the search for lower states (first steps chosen on PET-OMat-S v1.0.0, corrected to them), in the DFT code, 2 runs (53 atoms): 67 to 87 s each on 16 vCPUs (AMD EPYC).", "rev-vdW-DF2 points that relax a cluster, with the search for lower states (first steps chosen on PET-OMat-S v1.0.0, corrected to them), in the DFT code, 2 runs (53 atoms): 124 to 146 s each on 16 vCPUs (Intel Xeon, Intel Xeon 6975P-C).", "r²SCAN+rVV10 single points of a cluster lifted off its slab, with the search for lower states, in the DFT code, 2 runs (3 atoms): 77 to 111 s each on 8 vCPUs (Intel Xeon)."]}